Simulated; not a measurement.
{"material": "amorphous Si₆₂La₃₀Ta₈ oxide", "family": "silicate, aluminate and oxynitride glasses", "design": {"Al": 0, "Mg": 0, "Sr": 0, "La": 30, "Y": 0, "Sc": 0, "Ta": 8, "Ti": 0, "nitrogen": 0}, "nominal_atomic_percent": {"Si": 21.45, "La": 10.38, "Ta": 2.77, "O": 65.4}, "method": "One small cell of this glass, which a learned potential quenched from the melt. r²SCAN in the DFT code relaxed the atoms without spin, in a cell whose volume the potential had set, and HSE06 was run on the result. A gap lies between a cell's highest filled and lowest empty levels at Γ, so tail and defect states count. The formation energy is from the elements' crystals and O₂ and N₂ molecules, with no correction. The quench is many orders of magnitude faster than any real melt's, and the glass has no hydrogen or pores, so a deposited film may be denser or lighter. This composition may crystallise or unmix when it is really melted.", "check_against_measurements": "None of these values has been checked against measurements.", "atoms_in_the_cell": {"La": 8, "O": 51, "Si": 17, "Ta": 2}, "shows_crystalline_order": false, "formation_energy_ev_per_atom": -3.171, "r2scan_gap_ev": 4.599, "hse06_gap_ev": 5.756, "relaxation": {"converged": true, "steps": 8, "energy_change_ev": -0.139, "largest_force_left_ev_per_angstrom": 0.056}, "structure_from_the_learned_potential": {"cubic_cell_side_angstrom": 10.521, "positions_angstrom": {"La": [[7.936, 5.003, 8.082], [8.673, 2.882, 1.236], [3.749, 5.143, 8.187], [5.943, 3.946, 3.572], [1.657, 5.794, 1.052], [3.746, 0.673, 2.914], [10.445, 9.579, 2.074], [2.029, 3.153, 5.031]], "O": [[8.373, 3.422, 3.473], [3.56, 7.451, 4.545], [4.562, 0.665, 6.963], [1.728, 10.049, 9.258], [1.008, 6.939, 5.047], [4.49, 9.764, 4.765], [2.21, 10.201, 1.417], [6.398, 7.989, 5.681], [6.214, 8.998, 0.252], [8.582, 9.433, 6.15], [7.887, 0.21, 1.368], [9.874, 6.514, 9.618], [1.322, 8.055, 0.505], [4.292, 2.982, 2.128], [1.675, 2.167, 2.931], [0.377, 0.183, 7.035], [10.357, 5.791, 7.194], [5.043, 6.668, 0.751], [0.445, 3.765, 1.096], [7.03, 0.568, 9.413], [8.677, 0.422, 3.754], [4.505, 8.745, 2.277], [2.671, 9.361, 6.843], [10.465, 1.283, 1.108], [9.954, 2.152, 5.358], [0.518, 8.208, 7.844], [4.758, 2.858, 5.327], [3.344, 3.006, 7.464], [0.445, 9.776, 4.324], [6.173, 1.244, 3.048], [8.724, 8.961, 10.179], [7.592, 6.518, 0.016], [3.478, 4.476, 10.52], [9.57, 7.387, 1.617], [7.962, 3.943, 6.004], [5.827, 6.273, 3.586], [1.82, 6.115, 8.974], [6.848, 9.118, 3.243], [8.886, 6.961, 5.285], [10.269, 4.639, 4.895], [2.294, 5.384, 3.324], [7.729, 3.032, 9.617], [2.834, 5.276, 5.905], [6.634, 4.465, 1.283], [2.526, 2.129, 0.442], [2.675, 0.936, 5.142], [7.886, 7.227, 7.678], [5.108, 2.253, 10.229], [5.992, 2.599, 7.78], [5.872, 5.225, 9.248], [3.758, 8.731, 10.253]], "Si": [[4.66, 2.283, 6.844], [3.578, 10.37, 5.95], [4.895, 8.281, 0.797], [8.935, 7.377, 0.161], [7.447, 9.955, 10.491], [6.234, 5.646, 0.27], [10.244, 6.145, 5.571], [1.338, 9.61, 7.747], [0.453, 6.724, 8.423], [2.483, 6.284, 4.668], [6.434, 2.105, 9.278], [7.908, 7.926, 6.247], [7.284, 0.108, 2.968], [9.06, 3.482, 4.938], [1.189, 2.307, 1.388], [3.91, 3.027, 0.559], [2.27, 9.293, 0.077]], "Ta": [[5.377, 8.004, 4.052], [9.833, 0.139, 5.403]]}}, "structure_relaxed_by_dft": {"cubic_cell_side_angstrom": 10.521, "positions_angstrom": {"La": [[7.949, 5.032, 8.082], [8.698, 2.87, 1.246], [3.704, 5.104, 8.197], [5.956, 3.937, 3.553], [1.747, 5.774, 1.089], [3.755, 0.649, 2.927], [10.394, 9.57, 2.091], [2.036, 3.168, 5.05]], "O": [[8.375, 3.409, 3.487], [3.619, 7.408, 4.637], [4.593, 0.671, 6.964], [1.702, 10.046, 9.293], [1.019, 6.958, 4.961], [4.5, 9.758, 4.782], [2.172, 10.172, 1.444], [6.422, 7.917, 5.643], [6.182, 9.035, 0.288], [8.55, 9.446, 6.118], [7.908, 0.194, 1.348], [9.853, 6.525, 9.582], [1.281, 8.037, 0.529], [4.289, 2.978, 2.157], [1.687, 2.176, 2.947], [0.358, 0.163, 7.046], [10.401, 5.808, 7.158], [5.048, 6.668, 0.705], [0.466, 3.77, 1.124], [7.002, 0.578, 9.404], [8.679, 0.408, 3.741], [4.465, 8.687, 2.287], [2.687, 9.402, 6.878], [10.474, 1.294, 1.12], [9.941, 2.174, 5.362], [0.574, 8.198, 7.845], [4.786, 2.898, 5.344], [3.344, 2.99, 7.448], [0.442, 9.802, 4.367], [6.188, 1.262, 3.012], [8.665, 8.958, 10.109], [7.577, 6.488, 10.488], [3.49, 4.463, 0.027], [9.484, 7.444, 1.583], [7.987, 3.997, 6.014], [5.811, 6.29, 3.51], [1.794, 6.069, 9.019], [6.835, 9.129, 3.244], [8.919, 6.984, 5.27], [10.282, 4.66, 4.865], [2.38, 5.36, 3.36], [7.739, 3.033, 9.63], [2.766, 5.282, 5.957], [6.597, 4.459, 1.259], [2.54, 2.115, 0.466], [2.701, 0.949, 5.151], [7.887, 7.243, 7.656], [5.125, 2.272, 10.247], [5.994, 2.624, 7.786], [5.858, 5.194, 9.212], [3.715, 8.704, 10.269]], "Si": [[4.677, 2.282, 6.838], [3.6, 10.385, 5.961], [4.871, 8.272, 0.792], [8.9, 7.391, 0.111], [7.425, 9.963, 10.473], [6.215, 5.627, 0.23], [10.272, 6.164, 5.535], [1.346, 9.627, 7.769], [0.464, 6.713, 8.417], [2.506, 6.279, 4.695], [6.437, 2.129, 9.281], [7.925, 7.927, 6.221], [7.284, 0.113, 2.951], [9.067, 3.512, 4.942], [1.202, 2.301, 1.407], [3.921, 3.009, 0.587], [2.234, 9.269, 0.103]], "Ta": [[5.385, 7.982, 4.033], [9.807, 0.159, 5.412]]}}, "run_times": ["a learned potential's quench at 7 K/ps in LAMMPS, 4 melts to a run, 4 runs (396 to 404 atoms): 4,295 to 4,562 s each on 4 vCPUs (AMD EPYC, Intel Xeon).", "a learned potential's quench of 6 small cells in LAMMPS (78 atoms): 255 s on 4 vCPUs (AMD EPYC).", "r²SCAN relaxation, 6 runs (78 to 81 atoms): 31 to 91 s each on 16 vCPUs (AMD EPYC, Intel Xeon).", "r²SCAN single point, 6 runs (78 to 81 atoms): 6 to 22 s each on 16 vCPUs (AMD EPYC, Intel Xeon).", "HSE06 single point, 6 runs (78 to 81 atoms): 14 to 34 s each on 16 vCPUs (AMD EPYC, Intel Xeon)."]}